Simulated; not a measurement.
{"formula": "Zr3Mn2In", "space_group": "P4/mmm", "property": "magnetic ground state among collinear orders", "method": {"name": "r²SCAN", "program": "dft", "known_error": "On metals of V to Ni other than oxides and halides in our tests, it told rightly whether a magnet has a net moment or is an antiferromagnet in 82 of 96, made strong magnets' net moments 14% too large on average, and gave moments to 13 of 22 that have no magnetic order. Its competing phases and elements may have used any of our builds. Put on one zero, their energies agreed within 0.13 meV per atom in nine of ten, but about one magnetic run in fifty ended in another state."}, "notes": ["The moments are spins alone, and a site's is that within a sphere whose radius is about 0.4 of its atom's shortest bond.", "A label such as Zr1 counts that element's sites, in the structure's order.", "Plain r²SCAN's moments in the antiferromagnetic metals that we tested were about right where the measured ones are large, but 1 to 2 μB too high where those are about 2 μB or less. Plain r²SCAN also gives moments, small or large, to many metals that have no magnetic order.", "r²SCAN's large moments on Mn made several metals' volumes over 5% too large in our tests."], "caution": "Some of these results are doubtful; see the notes after them.", "structure": {"cell": {"a": 3.12, "c": 12.388}, "sites": [["Zr", "1a", 0, 0, 0], ["Zr", "2g", 0, 0, 0.3161], ["Mn", "2h", 0.5, 0.5, 0.1599], ["In", "1d", 0.5, 0.5, 0.5]], "relaxed_in": "r²SCAN", "starting_structure": "a guess, made by putting other elements into a known structure and scaling its cell"}, "values": {"magnetic_order": "antiferromagnetic", "kind_of_order_is_decided_in_this_method": true, "net_moment_μB_per_formula_unit": 0.0, "site_moments_μB": {"Zr1": [0.62, -0.62], "Zr2": [0.4, -0.4], "Mn": [3.77, -3.77]}, "list_of_orders": [{"order": "the ground state's order (spins opposed in none of the Mn–Mn pairs at 3.12 Å, none at 3.96 Å and all at 8.47 Å)", "energy_meV_per_magnetic_atom": -13.0}, {"order": "parallel spins on Mn with Zr1 opposed", "energy_meV_per_magnetic_atom": 0}, {"order": "spins opposed in none of the Mn–Mn pairs at 3.12 Å, all at 3.96 Å and all at 8.47 Å", "energy_meV_per_magnetic_atom": 1.0}, {"order": "spins opposed in none of the Mn–Mn pairs at 3.12 Å, all at 3.96 Å and none at 8.47 Å", "energy_meV_per_magnetic_atom": 34}, {"order": "spins opposed in all of the Mn–Mn pairs at 3.12 Å, none at 3.96 Å and all at 8.47 Å", "energy_meV_per_magnetic_atom": 256}]}, "ground_state": {"method": "r²SCAN", "program": "dft", "energy_above_hull_meV_per_atom": 106}, "notes_on_the_results": {"notes": ["By their coarse meshes of k-points, the list's energies can be several meV off.", "The crystal's relaxation moved far from the starting structure.", "Spins are parallel out to 8.02 Å, and opposed in all of the Mn–Mn pairs at 8.43 Å and in none at 8.83 Å. The spins form (001) layers 4.0 to 8.4 Å apart, two up and two down.", "This is the lowest state found from 18 collinear starts. The list's distances and energies, per Mn, are from rougher runs with fewer k-points, on the structure relaxed from parallel spins. With the two compared states relaxed and with the full k-points, this state lies 16.9 meV per Mn below the state whose large Mn spins are parallel. The list leaves out further states, from +141 up."]}}